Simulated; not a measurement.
{"property": "how strain changes a point defect's energies", "host": "germanium", "formula": "Ge", "defect": "S on a site of Ge paired with an interstitial H", "symbol": "S_Ge–H_i", "method": "Plane-wave PAW DFT, in a supercell of 256 sites with one k-point away from Γ, Gaussian smearing of 0.01 eV and no symmetry, at 0 K and without vibrations, dispersion or spin–orbit coupling. Each charge starts from its own lowest site, structure and spin, which a search of many sites, rebonded shapes and random moves had found in r²SCAN and HSE06, without strain and with an older build. HSE06 relaxed the atoms to 0.005 eV/Å without strain, and to 0.01 at each strain of the series. DD-r²SCAN and r²SCAN each moved the atoms again, without strain. Each method has its own lattice and elastic constants, and its cutoff's middle is 510 eV in HSE06, 570 eV in DD-r²SCAN and 570 eV in r²SCAN. DD-r²SCAN is a dielectric-dependent global hybrid on r²SCAN, whose 5.8% of exact exchange is the inverse of r²SCAN's optical permittivity. Each relaxed cell was searched for lower electronic states. A strained one starts from the unstrained structure and magnetic order, so another form may come lower under strain. Dipoles come from the stress less the perfect supercell's, averaged over the defect's own symmetry. Charged formation energies have Kumagai and Oba's correction, with r²SCAN's static permittivity and its slope in the strain. Their dipoles take the band edge's own slope, in place of the program's estimated offset.", "known_error": "Against measurements, and as a share of their mean size, HSE06 missed the volumes of 12 dopants in Si, Ge, GaAs and diamond by 20% on average, the pressure shifts of 16 levels in Si, Ge, GaAs and InP by 19%, and the traceless dipoles of 6 defects in Si and diamond by 26%, with every clear sign right. Most of those levels' shifts are largely the band's own. No other host was checked, and so no oxide or nitride.", "definitions": "Strain and stress are positive in tension. The conventional cell's a lies along x and its b in the plane of x and y, and tensors are listed as xx, yy, zz, yz, xz and xy. The elastic dipole is minus the formation energy's slope in the strain, with the atoms' chemical potentials fixed. The relaxation volume is that energy's slope in the pressure, where 1 Å³ is 6.24 meV/GPa. It's the crystal's change of volume at a fixed number of sites. An atom's listed neighbours are only its nearest, and may leave out bonds that are over about a tenth longer. A charged defect's values depend on where its electrons go, and have the Fermi level tied to the valence band's top unless they name the conduction band. Where a strain splits either edge, dipoles and slopes take its mean, while the series takes the highest valence state and the lowest conduction one. Germanium's gap and conduction edge are taken at L, as in the real crystal, though a method can put Γ lower. Under biaxial strain the crystal is a film on the named plane with a free face, and under uniaxial stress a bar along the named direction with free sides, both by linear elasticity. Slopes are for the printed orientation under each equivalent plane or direction. The series takes at each sign the one that lowers the energy most, as if the defect could turn.", "notes": ["In this host relaxation volumes, and the slopes that follow from them, depend on the supercell's size. In r²SCAN a larger supercell changed 9 of 13 tested states' relaxation volumes in this host by 12 to 36%."], "host_crystal": {"space_group": "Fd-3m", "a_b_c_Å": {"HSE06": [5.686, 5.686, 5.686], "DD-r²SCAN": [5.667, 5.667, 5.667], "r²SCAN": [5.676, 5.676, 5.676]}, "volume_per_atom_Å3": {"HSE06": 22.98, "DD-r²SCAN": 22.75, "r²SCAN": 22.86}, "bulk_modulus_GPa": {"HSE06": 72, "DD-r²SCAN": 74, "r²SCAN": 72}, "elastic_constants_in_HSE06_GPa": {"C11": 128, "C12": 44, "C44": 68}, "band_gap_eV": {"HSE06": 0.74, "DD-r²SCAN": 0.67, "r²SCAN": 0.43}, "gap_under_pressure_meV_per_GPa": {"HSE06": 51.2, "DD-r²SCAN": 48.4, "r²SCAN": 46.5}, "dipole_to_add_per_unit_charge_for_the_conduction_band_in_HSE06_eV": [3.7, 3.7, 3.7, 0.0, 0.0, 0.0]}, "states": [{"charge": 1, "net_spin_μB": 0, "structure_in_HSE06": {"point_group_within_0.04_Å": "3m", "in_words": "One H lies between the sites, with 1 Ge at 1.52 Å. One S has 1 H at 2.23 Å and 3 Ge at 2.40 Å, and lies 1.01 Å from a site of Ge, which in the perfect crystal has 4 neighbours at a mean 2.46 Å.", "nearest_atoms_Å": ["H -0.64 -0.64 -0.64", "S 0.64 0.64 0.64", "Ge -1.52 -1.52 -1.52", "Ge 1.59 1.59 -1.35", "Ge 1.59 -1.35 1.58", "Ge -1.35 1.59 1.58"]}, "Bader_charges_and_volumes_in_HSE06": "H -0.30 e and 8.5 Å³; S -0.87 e and 25.1 Å³", "elastic_dipole_eV": {"HSE06": [4.7, 4.7, 4.7, 4.3, 4.3, 4.3], "DD-r²SCAN": [5.0, 5.0, 5.0, 4.3, 4.3, 4.3], "r²SCAN": [5.0, 5.0, 5.0, 4.1, 4.1, 4.1]}, "relaxation_volume_Å3": {"HSE06": 10.5, "DD-r²SCAN": 11.0, "r²SCAN": 11.2}, "relaxation_volume_with_the_Fermi_level_at_the_conduction_band_Å3": {"HSE06": 18.7, "DD-r²SCAN": 18.7, "r²SCAN": 18.7}, "slopes_of_the_formation_energy": {"meV_per_%_of_biaxial_strain": {"(0 0 1), (0 1 0), (1 0 0)": {"HSE06": -62, "DD-r²SCAN": -66, "r²SCAN": -66}}, "meV_per_%_of_strain_under_uniaxial_stress": {"[1 1 0], [0 1 1], [1 0 1]": {"HSE06": -74, "DD-r²SCAN": -76, "r²SCAN": -74}, "[1 -1 0], [1 0 -1], [0 1 -1]": {"HSE06": 13, "DD-r²SCAN": 11, "r²SCAN": 10}}}}], "agreement_of_the_methods": "Each of the defect's volumes and slopes has 3 methods. Of the 5 that aren't close to zero, they agree on every sign, and their range is a median 6% of the largest size.", "series_in_HSE06": {"hydrostatic_pressure": {"volume_change_%": [-1.5, 0.0, 1.5], "pressure_GPa": [1.12, 0.0, -1.04], "band_gap_eV": [0.796, 0.74, 0.686], "charge_+1": {"change_in_formation_energy_meV": [71, 0, -71], "the_same_at_the_conduction_band_meV": [127, 0, -125], "mean_distance_from_H_to_its_1_nearest_Ge_Å": [1.522, 1.524, 1.525], "mean_distance_from_S_to_its_1_nearest_H_Å": [2.215, 2.232, 2.251]}}, "biaxial_strain_on_(0 0 1)_unless_another_is_named": {"strain_%": [-2.0, -1.0, 0.0, 1.0, 2.0], "stress_GPa": [-3.05, -1.47, 0.0, 1.36, 2.62], "volume_change_per_unit_strain": 1.3, "band_gap_eV": [0.714, 0.735, 0.74, 0.598, 0.45], "rise_of_the_valence_top_beyond_its_mean_slope_meV": [102, 49, 0, 90, 178], "what_spin–orbit_coupling_would_add_to_that_rise_meV": [1, 1, 0, -35, -53], "charge_+1": {"change_in_formation_energy_meV": [200, 104, 0, 23, 34], "the_same_at_the_conduction_band_meV": [174, 99, 0, -119, -257], "mean_distance_from_H_to_its_1_nearest_Ge_Å": [1.521, 1.522, 1.524, 1.525, 1.527], "mean_distance_from_S_to_its_1_nearest_H_Å": [2.213, 2.219, 2.232, 2.248, 2.268]}}, "uniaxial_stress_along_[1 1 0]_unless_another_is_named": {"strain_%": [-1.0, 0.0, 1.0], "stress_GPa": [-1.42, 0.0, 1.35], "volume_change_per_unit_strain": 0.64, "band_gap_eV": [0.639, 0.74, 0.615], "rise_of_the_valence_top_beyond_its_mean_slope_meV": [68, 0, 43], "what_spin–orbit_coupling_would_add_to_that_rise_meV": [-26, 0, -11], "charge_+1": {"direction": ["[1 -1 0]", null, "[1 1 0]"], "change_in_formation_energy_meV": [52, 0, -34], "the_same_at_the_conduction_band_meV": [-49, 0, -159], "mean_distance_from_H_to_its_1_nearest_Ge_Å": [1.524, 1.524, 1.525], "mean_distance_from_S_to_its_1_nearest_H_Å": [2.231, 2.232, 2.245]}}}, "run_times": ["HSE06 relaxation and search for lower states of the perfect supercell, in the DFT code (256 atoms): 115 s on one H200.", "HSE06 relaxation and search for lower states, in the DFT code (257 atoms): 150 s on one H100.", "HSE06 relaxations and searches for lower states under strain of the perfect supercell, in the DFT code (256 atoms): 223 s on one H100.", "HSE06 relaxations and searches for lower states under strain of the perfect supercell, in the DFT code, 3 runs (256 atoms): 217 to 415 s each on one H200.", "HSE06 relaxations and searches for lower states under strain, in the DFT code (257 atoms): 994 s on one H100.", "DD-r²SCAN relaxation and search for lower states of the perfect supercell, in the DFT code (256 atoms): 132 s on one H200.", "DD-r²SCAN relaxation and search for lower states, in the DFT code (257 atoms): 161 s on one H100.", "r²SCAN relaxation and search for lower states of the perfect supercell, in the DFT code (256 atoms): 295 s on 32 vCPUs (AMD EPYC).", "r²SCAN relaxation and search for lower states, in the DFT code (257 atoms): 706 s on 32 vCPUs (Intel Xeon 6975P-C)."]}